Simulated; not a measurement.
{"title": "Ordered monolayers of R–PO(OH)₂ (R = 1H,1H,2H,2H-perfluorodecyl) on bare Pt(111)", "method": "Plane-wave PAW DFT in VASP 6.6.1, at 0 K with no vibrations. rev-vdW-DF2 relaxed the structures, and r²SCAN+rVV10, optB88-vdW and BEEF-vdW are single points on those. The three vdW-DFs use VASP's recommended PAW datasets at 500 eV, and r²SCAN+rVV10 harder ones at 600 eV. The single points have real-space projectors, a dipole correction and on a metal a finer mesh of k-points than the relaxations. Smearing is Gaussian, of 0.15 eV on a metal and otherwise 0.03, and energies are extrapolated to none. At each density, rigid molecules with extended chains were packed from random starts, the learned potential PET-MAD-S with D3 relaxed and varied the best of those, and DFT relaxed the lowest few. The free molecule is the lowest of up to four conformers, with its chain extended.", "known_errors": "This kind of calculation missed our marks against measured monolayers, each of which was compared at its measured density, or else at the one with the lowest energy per molecule. For 33 layers the change of work function was off by 0.5 to 0.6 eV (69 to 87%, by the functional), mostly too negative, which is about as poor as guessing one value. Only 8 of those were measured from a clean face, and there rev-vdW-DF2 was off by 0.4 eV (56%). The tilts of 22 were off by 23° (109%), mostly too large. The thicknesses of 13 were off by 18%, and the densities of 18 by 19%, both mostly too small. The energies are unchecked. A second, harder search of 55 random layers found a packing over 0.1 eV lower for 3 of them, by up to 0.3 eV (16%). It moved their changes of work function, which depend strongly on the packing, by about 0.14 eV (12%) on average, and by up to 1.6 eV. Finer k-points moved 16 layers' energies by at most 0.02 eV (0.3% on average). The layer is a perfect crystal with at most three molecules in its cell, on a flat face. So small a cell can space the heads unevenly, which overstates a layer's crowding. A real layer has disordered chains, domains and pinholes, and may rebuild the face, as thiolates do on Cu, Ag and Au by binding adatoms. The search started from the stated form of the head, with acidic protons free to move, so another form may be lower. No barrier to forming the layer, or to its falling apart, was calculated. The energies leave out the entropy that a gas loses on binding, and any solvent, so they don't by themselves say which density forms. ", "face": {"name": "bare Pt(111)", "made": "The slab was cut from the bulk crystal, with 4 atomic layers. The lowest 2 are held at the bulk's places. It keeps the lattice constants of r²SCAN+rVV10, and was relaxed again in each layer's own cell."}, "molecule": {"formula": "C₁₀H₆F₁₇O₃P", "smiles": "OP(=O)(O)CCC(F)(F)C(F)(F)C(F)(F)C(F)(F)C(F)(F)C(F)(F)C(F)(F)C(F)(F)F", "R": "1H,1H,2H,2H-perfluorodecyl"}, "equation": "R–PO(OH)₂ → RPO₃* + H₂", "notation": "* marks what is on the face, and a negative energy is downhill from the clean face and the gas. A tilt is from the face's normal, and the thickness runs from the clean face's highest atom to each molecule's highest, both other than H, and is averaged over the cell's molecules. The change of work function is that of the vacuum level over the face, against that under the slab.", "layers": [{"molecules_per_nm²": 3.75, "area_per_molecule_Å²": 26.7, "molecules_in_the_cell": 1, "k_points": "8×9", "energy_of_the_equation_per_molecule_eV": {"rev-vdW-DF2": -0.44, "r²SCAN+rVV10": -0.93, "optB88-vdW": -1.03, "BEEF-vdW": -0.04}, "energy_per_area_in_rev-vdW-DF2_eV_per_nm²": -1.6, "change_of_work_function_eV": {"rev-vdW-DF2": 0.59, "r²SCAN+rVV10": 0.71, "optB88-vdW": 0.66, "BEEF-vdW": 0.85}, "work_function_of_the_clean_slab_eV": {"rev-vdW-DF2": 5.99, "r²SCAN+rVV10": 5.84, "optB88-vdW": 6.0, "BEEF-vdW": 5.92}, "tilt_of_each_tail_degrees": [31], "thickness_Å": 15.4, "gauche_bonds_within_the_cell's_tails": 0, "each_molecule's_bonds_to_the_face_Å": ["O–Pt 2.08, O–Pt 2.08, O–Pt 2.08"], "packings_relaxed_with_the_potential": 74, "DFT's_other_packings_above_it_eV_per_molecule": [0.05, 0.1]}, {"molecules_per_nm²": 3.0, "area_per_molecule_Å²": 33.4, "molecules_in_the_cell": 1, "k_points": "6×9", "energy_of_the_equation_per_molecule_eV": {"rev-vdW-DF2": -0.46, "r²SCAN+rVV10": -0.9, "optB88-vdW": -1.01, "BEEF-vdW": -0.11}, "energy_per_area_in_rev-vdW-DF2_eV_per_nm²": -1.4, "change_of_work_function_eV": {"rev-vdW-DF2": 0.57, "r²SCAN+rVV10": 0.66, "optB88-vdW": 0.63, "BEEF-vdW": 0.79}, "work_function_of_the_clean_slab_eV": {"rev-vdW-DF2": 5.98, "r²SCAN+rVV10": 5.84, "optB88-vdW": 5.99, "BEEF-vdW": 5.92}, "tilt_of_each_tail_degrees": [46], "thickness_Å": 13.4, "gauche_bonds_within_the_cell's_tails": 0, "each_molecule's_bonds_to_the_face_Å": ["O–Pt 2.06, O–Pt 2.07, O–Pt 2.11"], "packings_relaxed_with_the_potential": 80, "DFT's_other_packings_above_it_eV_per_molecule": [0.0, 0.02]}, {"molecules_per_nm²": 2.5, "area_per_molecule_Å²": 40.0, "molecules_in_the_cell": 1, "k_points": "6×8", "energy_of_the_equation_per_molecule_eV": {"rev-vdW-DF2": -0.42, "r²SCAN+rVV10": -0.76, "optB88-vdW": -0.87, "BEEF-vdW": -0.11}, "energy_per_area_in_rev-vdW-DF2_eV_per_nm²": -1.0, "change_of_work_function_eV": {"rev-vdW-DF2": 0.39, "r²SCAN+rVV10": 0.48, "optB88-vdW": 0.44, "BEEF-vdW": 0.6}, "work_function_of_the_clean_slab_eV": {"rev-vdW-DF2": 5.99, "r²SCAN+rVV10": 5.84, "optB88-vdW": 6.0, "BEEF-vdW": 5.92}, "tilt_of_each_tail_degrees": [50], "thickness_Å": 12.4, "gauche_bonds_within_the_cell's_tails": 0, "each_molecule's_bonds_to_the_face_Å": ["O–Pt 2.06, O–Pt 2.07, O–Pt 2.12"], "packings_relaxed_with_the_potential": 80, "DFT's_other_packings_above_it_eV_per_molecule": [0.01, 0.12]}], "between_the_densities": {"molecules_per_nm²_with_the_lowest_energy_per_molecule": {"rev-vdW-DF2": 3.0, "r²SCAN+rVV10": 3.75, "optB88-vdW": 3.75, "BEEF-vdW": 2.5}, "one_density_is_within_0.05_eV_of_the_lowest_in_every_method": true, "energy_of_each_added_molecule_eV": {"from 2.50 to 3.00 per nm²": {"rev-vdW-DF2": -0.7, "r²SCAN+rVV10": -1.6, "optB88-vdW": -1.7, "BEEF-vdW": -0.1}, "from 3.00 to 3.75 per nm²": {"rev-vdW-DF2": -0.3, "r²SCAN+rVV10": -1.0, "optB88-vdW": -1.1, "BEEF-vdW": 0.2}}, "note": "An added molecule's energy is a small difference between two layers, which magnifies their errors several times."}, "structure_of_one_layer": {"molecules_per_nm²": 3.0, "cell_Å": [[-6.939, 2.404, 0.0], [0.0, -4.807, 0.0], [0.0, 0.0, 42.0]], "atoms_Å": ["Pt -1.39 -0.80 1.00 held", "Pt 0.00 -1.60 3.27 held", "Pt -5.53 -0.01 5.53", "Pt -4.20 -0.78 7.86", "Pt -2.78 -3.21 1.00 held", "Pt -1.39 -4.01 3.27 held", "Pt -0.02 -0.02 5.54", "Pt -5.54 1.62 7.80", "Pt -5.55 1.60 1.00 held", "Pt -4.16 0.80 3.27 held", "Pt -2.77 0.03 5.59", "Pt -1.31 -0.78 7.91", "Pt 0.00 -3.21 1.00 held", "Pt -5.55 -1.60 3.27 held", "Pt -4.15 -2.39 5.54", "Pt -2.76 -3.22 7.85", "Pt -4.16 -0.80 1.00 held", "Pt -2.78 -1.60 3.27 held", "Pt -1.39 -2.39 5.55", "Pt 0.03 -3.19 7.81", "O -2.79 -3.08 9.90", "P -2.78 -1.60 10.40", "O -4.07 -0.85 9.92", "O -1.46 -0.88 10.00", "C -2.96 -1.71 12.18", "C -4.37 -2.26 12.48", "C -4.55 -2.56 13.95", "F -4.24 -1.45 14.71", "F -3.68 -3.56 14.34", "C -6.01 -3.01 14.30", "F -6.88 -2.08 13.78", "F -6.23 -4.20 13.65", "C -6.32 -3.19 15.83", "F -6.09 -1.99 16.44", "F -5.46 -4.12 16.33", "C -7.79 -3.64 16.16", "F -8.01 -4.84 15.55", "F -8.66 -2.72 15.65", "C -8.08 -3.77 17.70", "F -7.80 -2.58 18.29", "F -7.27 -4.74 18.22", "C -9.57 -4.13 18.05", "F -10.37 -3.08 17.73", "F -9.96 -5.21 17.31", "C -9.80 -4.48 19.56", "F -9.18 -3.56 20.36", "F -9.28 -5.71 19.82", "C -11.31 -4.52 19.99", "F -11.39 -5.01 21.24", "F -12.01 -5.33 19.16", "F -11.86 -3.29 19.97", "H -2.82 -0.71 12.63", "H -2.17 -2.37 12.57", "H -4.55 -3.19 11.92", "H -5.14 -1.53 12.17"]}, "run_times": ["rev-vdW-DF2 relaxation of a molecule in VASP, with the learned potential PET-MAD-S choosing the steps, 3 runs (37 atoms): 749 to 2,086 s each on 32 vCPUs (AMD EPYC).", "single points of a molecule in VASP, in rev-vdW-DF2, optB88-vdW, BEEF-vdW (37 atoms): 1,159 s on 32 vCPUs (AMD EPYC).", "single points of a molecule in VASP, in r²SCAN+rVV10 (37 atoms): 684 s on 32 vCPUs (AMD EPYC).", "rev-vdW-DF2 relaxation of a molecule in VASP, with the learned potential PET-MAD-S choosing the steps (2 atoms): 160 s on 8 vCPUs (AMD EPYC).", "single points of a molecule in VASP, in rev-vdW-DF2, optB88-vdW, BEEF-vdW (2 atoms): 206 s on 8 vCPUs (AMD EPYC).", "single points of a molecule in VASP, in r²SCAN+rVV10 (2 atoms): 183 s on 8 vCPUs (AMD EPYC).", "search over packings with the learned potential PET-MAD-S and D3, 3 runs (51 to 59 atoms): 396 to 511 s each on 16 vCPUs (AMD EPYC).", "rev-vdW-DF2 relaxation in VASP, with the learned potential PET-MAD-S choosing the steps, 9 runs (51 to 59 atoms): 603 to 4,602 s each on 32 vCPUs (AMD EPYC, Intel Xeon).", "rev-vdW-DF2 relaxation in VASP, with the learned potential PET-MAD-S choosing the steps, 8 runs (16 to 24 atoms): 391 to 1,327 s each on 16 vCPUs (AMD EPYC, Intel Xeon).", "single points in VASP, in rev-vdW-DF2, optB88-vdW, BEEF-vdW, 5 runs (51 to 59 atoms): 2,276 to 3,541 s each on 32 vCPUs (AMD EPYC).", "single points in VASP, in rev-vdW-DF2, optB88-vdW, BEEF-vdW, 5 runs (16 to 24 atoms): 1,531 to 2,728 s each on 16 vCPUs (AMD EPYC).", "single points in VASP, in r²SCAN+rVV10, 6 runs (16 to 59 atoms): 1,917 to 9,188 s each on 32 vCPUs (AMD EPYC, Intel Xeon).", "single points in VASP, in rev-vdW-DF2, with spin, 3 runs (51 to 59 atoms): 890 to 1,076 s each on 32 vCPUs (AMD EPYC)."]}